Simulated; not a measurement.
{"material": "P-6m2 NbN(10-11) on P6₃mc CdS(10-10)", "family": "metals on semiconductors and insulators", "design": {"substrate": "CdS", "film": "NbN P-6m2", "fit": 1}, "method": "One abrupt interface between two stoichiometric slabs in vacuum, at 0 K, with the film strained to the substrate. Indices are on the axes of each space group's standard setting. Each crystal was relaxed beforehand in r²SCAN+rVV10 in VASP. The learned potential PET-MAD ranked its faces and endings, and with D3 chose the arrangement, and but for magnetic metals and some other magnets set the film's thinning and inner displacements and each slab's far face, which DFT holds as they are. r²SCAN+rVV10 in our DFT code (PAW, 480 eV, dipole correction) relaxed up to 6 Å on each side of the interface, and the same atoms of each slab alone, for up to three pairs of endings. The values are those of the pair with the highest work of separation less the cost of its two cuts, which is the potential's less what the bare slabs gain in DFT. Band edges are those of the unstrained bulk crystals in HSE06, plus any spin–orbit shift from r²SCAN in VASP, lined up by the atoms' potentials in each slab's middle, and followed to the interface along any field there.", "check_against_measurements": {"summary": "The barriers were compared with published measurements on 249 pairs, whatever face was measured and with a pair's two barriers related by its measured gap, and were 0.45 eV off for electrons and 0.53 for holes (root mean square), with the largest misses on wide gaps. Their differences between two substrates under one metal beat predicting none, though for electrons only narrowly without the gaps of over 5 eV, but those between two metals on one substrate didn't: they were 0.44 eV off against 0.38, though 70% of those measured at 0.2 eV or more had the right sign. The works were compared with those of 62 pairs, mostly from liquid drops on ceramics or glass and then raised by 28% (the median by which the solid metals' calculated surface energies exceed their liquids' measured surface tensions), and were 0.76 J/m² too high on average, most of all on nitrides, SiC and diamond, and their differences were worse than predicting none (1.04 against 0.54 J/m²). The dipole is unchecked. Where two metals' barriers were calculated to differ by 0.65 eV or more, the measured difference was typically a third of that, so a ranking of metals is the calculation's, and may not hold in real contacts. The 25 electron barriers that were calculated at 0.6 eV or less, with 1.5 eV or more for holes, were 0.5 eV too low on average. About a fifth of the library was added after this comparison: most of its magnets, ordered alloys and semimetals, every crystal of over 24 atoms, and those with Pr, Nd or a noble gas. Eleven electron barriers with those metals, seven of them Cr's, were then 0.77 eV off, or 0.43 without Cr on BN, which was 2.2 eV too low. Three more were stopped unfinished.", "properties": {"electron barrier": {"bar": "missed, with an error in a change of substrate of 0.63 eV, against a bar of 0.40 and 1.31 for predicting no change", "least_change_taken_as_resolved": "0.65 eV"}, "hole barrier": {"bar": "missed, with an error in a change of substrate of 0.80 eV, against a bar of 0.40 and 1.71 for predicting no change", "least_change_taken_as_resolved": "0.8 eV"}}, "failed": {"a barrier's change between two metals on one substrate": "an error of 0.44 eV, against a bar of 0.40 and 0.38 for predicting no change", "work of separation": "an error in a change of 1.04 J/m², against a bar of 0.45 and 0.54 for predicting no change"}}, "known_limit": "Against measurements of liquid metals on crystals with a gap, this method's works of separation did worse than predicting no change. They are those of ideal, clean faces, and can be many times the measured ones, above all on diamond, SiC and nitrides.", "warnings": ["Nothing tests how far the two crystals would react in time, or whether this interface could be grown. Other faces, endings or oxygen contents can give very different values."], "caution": "Some of these results are doubtful; see the notes after them.", "substrate": {"formula": "CdS", "space_group": "P6_3mc", "lattice_lengths_A": [4.149, 4.149, 6.761], "face": "(10-10)", "cells_in_the_ending": 1, "outer_planes_before_relaxing": "CdS, CdS at 1.2 Å", "on_the_relaxed_bare_face": "each element's outermost atom lies at a depth of 0.0 Å for S and 0.8 Å for Cd", "hse06_gap_eV": 2.19, "r2scan_rvv10_gap_without_spin_orbit_coupling_eV": 1.59, "spin_orbit_coupling_included": true, "bare_ionisation_energy_eV": 6.74, "bare_electron_affinity_eV": 4.54}, "film": {"formula": "NbN", "space_group": "P-6m2", "lattice_lengths_A": [2.948, 2.948, 2.873], "face": "(10-11)", "cells_in_the_ending": 1, "outer_planes_before_relaxing": "Nb, N at 0.3 Å, Nb at 1.9 Å, N at 2.2 Å", "on_the_relaxed_bare_face": "each element's outermost atom lies at a depth of 0.0 Å for Nb and 0.3 Å for N", "note": "The lattice lengths are the unstrained crystal's, and the bare levels the strained film's.", "bare_work_function_eV": 3.94}, "fit": "5 cells of NbN(10-11) on 2 of CdS(10-10), with [1-543] along [1-21-3], in 56.1 Å² and 118 atoms; the film is strained by +4.0% and −4.8% in the plane and +0.1% along its normal", "values": {"electron_barrier_eV": 0.09, "hole_barrier_eV": 2.11, "work_of_separation_J_per_m2": 2.02, "shortest_distance_across_A": 2.41, "interface_dipole_eV": -0.69}, "standard_errors": {"electron_barrier_eV": 0.2, "hole_barrier_eV": 0.2, "interface_dipole_eV": 0.2}, "definitions": {"electron_barrier_eV": "The substrate's conduction edge less the Fermi level.", "hole_barrier_eV": "The Fermi level less the substrate's valence edge.", "work_of_separation_J_per_m2": "The energy to part the interface into two relaxed slabs, with the film still strained.", "shortest_distance_across_A": "The shortest distance between an atom of the substrate and one of the film.", "interface_dipole_eV": "How far joining raises the film's levels against the substrate's, from where a common vacuum level puts them.", "standard_errors": "Rough allowances for tied endings, a field in a slab, charge in r²SCAN's bands or a semimetal's gap on the k-mesh. They aren't statistical, and leave out the method's own error."}, "search": ["the learned potential PET-MAD, with D3's dispersion, relaxed 32 placings, and has a work of separation of 2.02 J/m² for this one", "CdS ends, before relaxing and in one cell of its face, in CdS, CdS at 1.2 Å", "NbN ends, before relaxing and in one cell of its face, in Nb, N at 0.3 Å, Nb at 1.9 Å, N at 2.2 Å"], "other_endings": [], "bonding": "shortest distance across 2.41 Å (Nb–S, the film's atom first); contacts within 1.17 times their covalent radii and 0.7 Å of both atoms' shortest: Nb–S 10.7 per nm² at 2.41–2.69 Å, Nb–Cd 14.3 per nm² at 2.94–3.36 Å", "structure": {"cell_A": [[4.149, 6.761, 0.0], [-4.149, 6.761, 0.0], [0.0, 0.0, 46.08]], "symbols": "Cd S Cd S Cd S Cd S Cd S Cd S Cd S Cd S Cd S Cd S Cd S Cd S Cd S Cd S Cd S Cd S Cd S Cd S Cd S Cd S Cd S Cd S Cd S Cd S N Nb N Nb N Nb N Nb N Nb N Nb N Nb N Nb N Nb N Nb N Nb N Nb N Nb N Nb N Nb N Nb N Nb N Nb N Nb N Nb N Nb N Nb N Nb N Nb N Nb N Nb N Nb N Nb N Nb N Nb N Nb N Nb N Nb N Nb N Nb", "substrate_atoms": 48, "positions_from_the_learned_potential_A": [[-2.07, 6.3, 7.46], [2.07, 4.02, 6.7], [0.0, 3.36, 7.95], [0.0, 0.77, 8.09], [0.0, 6.71, 10.51], [0.0, 10.94, 10.41], [2.07, 3.38, 11.64], [-2.07, 7.6, 11.64], [-2.07, 6.76, 14.03], [2.07, 4.22, 14.03], [0.0, 3.38, 15.23], [0.0, 0.84, 15.23], [-0.0, 6.76, 17.63], [-0.0, 10.98, 17.63], [2.07, 3.38, 18.82], [-2.07, 7.6, 18.82], [-2.07, 6.76, 21.22], [2.07, 4.22, 21.22], [0.06, 3.03, 22.33], [0.05, 0.56, 22.63], [-0.66, 7.86, 25.13], [-0.6, 10.67, 25.61], [1.05, 5.43, 25.6], [0.93, 2.49, 25.79], [2.08, 6.3, 7.46], [-2.07, 4.02, 6.7], [0.0, 10.13, 7.95], [0.0, 7.54, 8.09], [0.0, 13.47, 10.51], [0.0, 4.18, 10.41], [-2.07, 3.38, 11.64], [2.07, 7.6, 11.64], [2.07, 6.76, 14.03], [-2.07, 4.22, 14.03], [0.0, 10.14, 15.23], [0.0, 7.6, 15.23], [-0.0, 0.0, 17.63], [-0.0, 4.22, 17.63], [-2.07, 3.38, 18.82], [2.07, 7.6, 18.82], [2.07, 6.76, 21.22], [-2.07, 4.22, 21.22], [0.01, 10.01, 21.96], [-0.02, 7.68, 22.57], [-3.36, 6.64, 25.13], [-0.57, 4.84, 23.86], [-1.98, 3.92, 25.62], [2.4, 7.86, 25.67], [-1.96, 4.61, 39.38], [0.05, 3.97, 39.14], [-0.9, 2.83, 37.55], [-2.08, 4.75, 37.26], [-0.58, 5.0, 35.64], [-0.95, 2.88, 35.34], [0.55, 3.13, 33.74], [-0.64, 5.06, 33.42], [-1.62, 3.95, 31.83], [0.5, 3.18, 31.51], [-1.31, 6.14, 29.89], [-1.67, 4.01, 29.59], [-0.19, 4.28, 28.07], [2.02, 3.49, 27.67], [3.02, 7.31, 39.38], [-3.27, 6.67, 39.14], [-0.07, 12.29, 37.55], [2.9, 7.45, 37.26], [0.25, 0.95, 35.64], [-0.12, 12.35, 35.34], [-2.77, 5.83, 33.74], [0.19, 1.0, 33.42], [3.35, 6.66, 31.83], [-2.82, 5.89, 31.51], [-0.49, 2.08, 29.91], [3.3, 6.72, 29.59], [-3.52, 6.99, 28.09], [-1.35, 6.19, 27.66], [-0.3, 10.02, 39.38], [1.7, 9.37, 39.14], [0.76, 8.23, 37.55], [-0.42, 10.16, 37.26], [1.08, 10.41, 35.64], [0.71, 8.29, 35.34], [2.21, 8.54, 33.74], [1.02, 10.47, 33.42], [0.03, 9.36, 31.83], [2.16, 8.59, 31.52], [0.35, 11.55, 29.9], [-0.02, 9.42, 29.6], [1.47, 9.68, 28.07], [-0.54, 2.13, 27.66], [0.53, 5.96, 39.38], [2.53, 5.32, 39.14], [1.59, 4.18, 37.55], [0.41, 6.1, 37.26], [1.91, 6.36, 35.64], [1.54, 4.23, 35.34], [-1.11, 11.24, 33.74], [1.85, 6.41, 33.42], [0.87, 5.31, 31.83], [-1.16, 11.29, 31.51], [1.18, 7.49, 29.91], [0.81, 5.35, 29.59], [2.3, 5.63, 28.07], [0.35, 11.65, 27.7], [-2.79, 8.67, 39.38], [-0.78, 8.02, 39.14], [-1.73, 6.88, 37.55], [1.24, 2.04, 37.26], [-1.41, 9.06, 35.64], [-1.78, 6.94, 35.34], [-0.28, 7.18, 33.74], [-1.47, 9.12, 33.42], [-2.45, 8.01, 31.82], [-0.33, 7.24, 31.51], [2.01, 3.43, 29.91], [-2.51, 8.07, 29.58], [-1.02, 8.34, 28.09], [1.07, 7.54, 27.71]], "relaxed_positions_A": [[-2.07, 6.3, 7.46], [2.07, 4.02, 6.7], [0.0, 3.36, 7.95], [0.0, 0.77, 8.09], [0.0, 6.71, 10.51], [0.0, 10.94, 10.41], [2.07, 3.38, 11.64], [-2.07, 7.6, 11.64], [-2.07, 6.76, 14.03], [2.07, 4.22, 14.03], [0.0, 3.38, 15.23], [0.0, 0.84, 15.23], [0.0, 6.76, 17.63], [0.0, 10.98, 17.63], [2.07, 3.38, 18.82], [-2.07, 7.6, 18.82], [-2.07, 6.76, 21.22], [2.07, 4.22, 21.22], [0.06, 3.06, 22.37], [0.03, 0.59, 22.58], [-0.7, 7.7, 25.1], [-0.57, 10.82, 25.61], [1.1, 5.38, 25.61], [0.93, 2.54, 25.8], [2.08, 6.3, 7.46], [-2.07, 4.02, 6.7], [0.0, 10.13, 7.95], [0.0, 7.54, 8.09], [0.0, 13.47, 10.51], [0.0, 4.18, 10.41], [-2.07, 3.38, 11.64], [2.07, 7.6, 11.64], [2.07, 6.76, 14.03], [-2.07, 4.22, 14.03], [0.0, 10.14, 15.23], [0.0, 7.6, 15.23], [0.0, 0.0, 17.63], [0.0, 4.22, 17.63], [-2.07, 3.38, 18.82], [2.07, 7.6, 18.82], [2.07, 6.76, 21.22], [-2.07, 4.22, 21.22], [0.01, 10.07, 22.06], [-0.01, 7.69, 22.5], [-3.41, 6.67, 25.14], [-0.6, 4.9, 23.87], [-1.96, 3.89, 25.64], [2.32, 7.88, 25.69], [-1.93, 4.57, 39.42], [0.07, 3.93, 39.19], [-0.87, 2.79, 37.6], [-2.05, 4.71, 37.31], [-0.55, 4.97, 35.69], [-0.92, 2.85, 35.39], [0.58, 3.09, 33.79], [-0.61, 5.02, 33.47], [-1.59, 3.92, 31.87], [0.53, 3.14, 31.56], [-1.29, 6.11, 29.94], [-1.65, 3.97, 29.66], [-0.16, 4.24, 28.14], [2.01, 3.5, 27.72], [3.05, 7.28, 39.42], [-3.24, 6.63, 39.19], [-0.04, 12.26, 37.6], [2.93, 7.42, 37.31], [0.28, 0.91, 35.69], [-0.09, 12.31, 35.39], [-2.74, 5.8, 33.79], [0.22, 0.97, 33.47], [3.39, 6.63, 31.87], [-2.79, 5.85, 31.56], [-0.46, 2.06, 29.95], [3.33, 6.69, 29.65], [-3.51, 6.97, 28.13], [-1.33, 6.16, 27.73], [-0.27, 9.98, 39.42], [1.73, 9.34, 39.19], [0.79, 8.2, 37.6], [-0.39, 10.12, 37.31], [1.11, 10.38, 35.69], [0.74, 8.26, 35.39], [2.24, 8.5, 33.79], [1.05, 10.43, 33.47], [0.07, 9.33, 31.87], [2.19, 8.55, 31.57], [0.36, 11.53, 29.95], [0.01, 9.39, 29.66], [1.48, 9.66, 28.14], [-0.54, 2.14, 27.7], [0.56, 5.93, 39.42], [2.56, 5.28, 39.19], [1.62, 4.14, 37.6], [0.44, 6.07, 37.31], [1.94, 6.32, 35.69], [1.57, 4.2, 35.39], [-1.08, 11.21, 33.79], [1.88, 6.38, 33.47], [0.9, 5.27, 31.87], [-1.13, 11.26, 31.57], [1.19, 7.47, 29.96], [0.84, 5.33, 29.66], [2.3, 5.61, 28.14], [0.39, 11.62, 27.75], [-2.76, 8.63, 39.42], [-0.76, 7.99, 39.19], [-1.7, 6.85, 37.6], [1.27, 2.01, 37.31], [-1.38, 9.03, 35.69], [-1.75, 6.9, 35.39], [-0.25, 7.15, 33.79], [-1.44, 9.08, 33.47], [-2.42, 7.98, 31.87], [-0.31, 7.21, 31.57], [2.03, 3.41, 29.95], [-2.49, 8.04, 29.63], [-1.01, 8.34, 28.13], [1.08, 7.51, 27.76]], "largest_force_eV_per_A": 0.038}, "notes_on_the_results": {"warnings": ["The Fermi level has reached r²SCAN's own conduction band, whose carriers hold it back, so the barriers are less sure. The edges are read just behind the relaxed atoms.", "The joined cell has rearranged, moving an atom of Cd in CdS by 2.3 Å, and another search could end elsewhere."]}, "run_times": ["structure search with the learned potential PET-MAD and D3 (118 atoms): 263 s on 16 vCPUs (AMD EPYC).", "r²SCAN+rVV10 potentials and edges of a bulk crystal in our DFT code (4 atoms): 5 s on 16 vCPUs (Intel Xeon).", "HSE06 band edges of a bulk crystal in our DFT code (4 atoms): 23 s on 16 vCPUs (Intel Xeon).", "r²SCAN+rVV10 relaxation of a slab in our DFT code, 3 runs (48 to 118 atoms): 16 to 243 s each on 16 vCPUs (AMD EPYC, Intel Xeon).", "r²SCAN+rVV10 single point of a slab in our DFT code (118 atoms): 209 s on 60 vCPUs (AMD EPYC).", "r²SCAN+rVV10 single point of a slab in our DFT code, 2 runs (48 to 70 atoms): 98 to 108 s each on 16 vCPUs (AMD EPYC)."]}